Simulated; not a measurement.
{"formula": "FrAgAu2S2", "space_group": "C2/m", "property": "effective masses", "method": {"name": "r²SCAN+rVV10 without spin–orbit coupling or phonons, as the bare bands' conductivity masses, averaged over each edge's carriers at 300 K", "program": "The DFT code and BoltzTraP2 26.3.1", "known_error": "In our tests against HSE06 with spin–orbit coupling, r²SCAN's mean masses were 8% off for the electrons of 12 semiconductors and 13% off for the holes of nine, which were mostly too light."}, "notes": ["A carrier's mass is the harmonic mean over directions.", "The distance to the next band is the least at one k-point, among the states within 0.1 eV of the edge.", "Spin–orbit coupling on its heavy atoms can change the masses markedly.", "Coordinates of k are in the reciprocal axes of the conventional cell.", "The remaining notes are on the crystal's structure and ground state.", "Nearly all the compounds of Fr from which the hull is built are copies of like elements' compounds, so a missing competing phase is likelier than usual.", "r²SCAN+rVV10 puts Cu's and Ag's filled d levels too high, so such a compound's gap is typically 0.6 to 1.1 eV too narrow, and can close.", "With spin–orbit coupling a gap in r²SCAN+rVV10 is usually too narrow, so it needn't be nearer the real one than the gap without."], "structure": {"cell": {"a": 10.248, "b": 6.426, "c": 5.236, "beta": 94.09}, "sites": [["Fr", "2a", 0, 0, 0], ["Ag", "2d", 0, 0.5, 0.5], ["Au", "4f", 0.25, 0.25, 0.5], ["S", "4i", 0.3297, 0, 0.7921]], "relaxed_in": "r²SCAN+rVV10", "starting_structure": "a guess, made by putting other elements into another crystal's structure, with its cell estimated from like compounds, by learned potentials and a fit to DFT's volumes"}, "values": {"electron_mass_mₑ": 0.35, "electron_masses_by_direction_mₑ": {"along b": 0.25, "at 27° from [101]": 0.28, "at 9° from [10−1]": 1.1}, "electron_density_of_states_mass_mₑ": 0.41, "effective_density_of_conduction_states_at_300_K_per_cm3": 6.6e+18, "conduction_bottom_at": "zone-boundary point k = (1, 0, 0)", "distance_to_the_next_conduction_band_eV": 0.5, "hole_mass_mₑ": 0.52, "hole_masses_by_direction_mₑ": {"normal to the bc plane": 0.4, "along b": 0.43, "along c": 1.1}, "hole_density_of_states_mass_mₑ": 0.54, "effective_density_of_valence_states_at_300_K_per_cm3": 9.9e+18, "valence_top_at": "zone-boundary point k = (0, 0, 0.5)", "distance_to_the_next_valence_band_eV": 0.62}, "ground_state": {"method": "r²SCAN+rVV10", "program": "dft", "energy_above_hull_meV_per_atom": 0, "magnetic_order": "none"}, "run_times": {"this_property": ["r²SCAN+rVV10 single point with band energies (6 atoms, 50 k-points, bands at 86 k-points): 44 s on 4 vCPUs (Intel Xeon).", "r²SCAN+rVV10 single point with band energies, 4 runs (6 atoms, 50 k-points): from 13 s to 21 s (both of those: bands at 320 k-points) on 16 vCPUs (Intel Xeon), summing to 69 s.", "BoltzTraP2, band interpolation and Boltzmann transport (6 atoms, 2 bands, 604 irreducible k-points): 6 s on 4 vCPUs (Intel Xeon).", "Together these used 22 vCPU-minutes."]}}